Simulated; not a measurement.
{"formula": "Ca5Ge2P", "space_group": "I4/mcm", "property": "magnetic ground state among collinear orders", "method": {"name": "r²SCAN", "program": "dft", "known_error": "On insulators without a U in our tests, it told rightly whether a magnet has a net moment or is an antiferromagnet in 124 of 135, missed measured ordered moments by 0.4 μB on average, and gave an order to 9 of 22 that really have none. Its competing phases and elements may have used any of our builds. Put on one zero, their energies agreed within 0.13 meV per atom in nine of ten, but about one magnetic run in fifty ended in another state."}, "notes": ["The moments are spins alone, and a site's is that within a sphere whose radius is about 0.4 of its atom's shortest bond.", "A label such as Ca2 counts that element's sites, in the structure's order."], "caution": "Some of these results are doubtful; see the notes after them.", "structure": {"cell": {"a": 7.641, "c": 14.247}, "sites": [["Ca", "4c", 0, 0, 0], ["Ca", "16l", 0.1724, 0.6724, 0.1452], ["Ge", "8h", 0.3804, 0.8804, 0], ["P", "4a", 0, 0, 0.25]], "relaxed_in": "r²SCAN", "starting_structure": "a guess, made by putting other elements into a known structure and scaling its cell"}, "values": {"magnetic_order": "antiferromagnetic", "kind_of_order_is_decided_in_this_method": true, "net_moment_μB_per_formula_unit": 0.0, "site_moments_μB": {"Ca2": [0.05, -0.05], "P": [0.04, -0.04]}, "list_of_orders": [{"order": "the ground state's order (spins opposed in none of the Ca2–Ca2 pairs at 3.43 Å and all at 4.14 Å)", "energy_meV_per_magnetic_atom": -5.8}, {"order": "spins opposed in half of the Ca2–Ca2 pairs at 3.43 Å and half at 4.14 Å", "energy_meV_per_magnetic_atom": -5.0}, {"order": "spins opposed in all of the Ca2–Ca2 pairs at 3.43 Å and all at 4.14 Å", "energy_meV_per_magnetic_atom": -4.3}, {"order": "parallel spins", "energy_meV_per_magnetic_atom": 0}]}, "ground_state": {"method": "r²SCAN", "program": "dft", "energy_above_hull_meV_per_atom": 48}, "notes_on_the_results": {"notes": ["By their coarse meshes of k-points, the list's energies can be several meV off.", "Spins are parallel out to 4.00 Å, and opposed in all of the Ca2–Ca2 pairs at 4.14 Å and in none of the P–P pairs at 5.40 Å. Each spin is spread over several atoms or lies between them. The spin density's absolute value adds up to 0.91 μB per formula unit, and the moments within atomic spheres, without their signs, to 0.24. The state that counts as parallel spins has a net moment of 0.97 μB per formula unit.", "This is the lowest state found from 14 collinear starts. The list's distances and energies, per magnetic atom, are from rougher runs with fewer k-points, on the structure relaxed from parallel spins. With the two compared states relaxed and with the full k-points, this state lies 6.0 meV per magnetic atom below parallel spins. Most of the moment lies outside the spheres of the atoms that count as magnetic, so these energies aren't couplings between those atoms' spins. The list leaves out the starts that lost their opposed spins, or that were compared only on other k-points. In the list, the state at 0 is a metal. The atoms that count as magnetic here are 4/5 of the Ca and all of the P.", "In r²SCAN, a gap as narrow as this crystal's is often half the real one, or less."]}}